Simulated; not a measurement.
{"material": "Pmn2₁ Cu₃AsS₄(110) on P6₃mc AlN(10-10)", "family": "junctions of semiconductors and insulators", "design": {"substrate": "AlN", "film": "Cu3AsS4", "fit": 1}, "method": "One abrupt interface between two stoichiometric slabs in vacuum, at 0 K, with the film strained to the substrate. Indices are on the axes of each space group's standard setting. Each crystal was relaxed beforehand in r²SCAN+rVV10 in VASP. The learned potential PET-MAD ranked its faces and endings, and with D3 chose the arrangement, and but for magnetic metals and some other magnets set the film's thinning and inner displacements and each slab's far face, which DFT holds as they are. r²SCAN+rVV10 in our DFT code (PAW, 480 eV, dipole correction) relaxed up to 6 Å on each side of the interface, and the same atoms of each slab alone, for up to three pairs of endings. The values are those of the pair with the highest work of separation less the cost of its two cuts, which is the potential's less what the bare slabs gain in DFT. Band edges are those of the unstrained bulk crystals in HSE06, plus any spin–orbit shift from r²SCAN in VASP, lined up by the atoms' potentials in each slab's middle, and followed to the interface along any field there.", "check_against_measurements": {"summary": "The valence offsets were compared with published measurements on 103 pairs, whatever face was measured, and the conduction offsets on 40, many of them derived from measured gaps. They were 0.91 and 0.93 eV off (root mean square). Half of the valence offsets were within 0.38 eV, but 19 missed by over 1 eV, and the worst by 3.9 eV. Sorted afterwards, those with a face that is said to be made neutral by a partly filled plane, or with a warning of a field, did no better than predicting no change, and those with a gap of over 6 eV were about 1.2 eV off. The work and the dipole are unchecked. About a fifth of the library was added after this comparison: most of its magnets, ordered alloys and semimetals, every crystal of over 24 atoms, and those with Pr, Nd or a noble gas.", "properties": {"valence offset": {"bar": "missed, with a mean error in a change of 0.92 eV, against a bar of 0.35 and 1.76 for predicting no change", "least_change_taken_as_resolved": "0.95 eV"}, "conduction offset": {"bar": "missed, with a mean error in a change of 0.70 eV, against a bar of 0.35 and 1.42 for predicting no change", "least_change_taken_as_resolved": "0.95 eV"}}}, "warnings": ["Nothing tests how far the two crystals would react in time, or whether this interface could be grown. Other faces, endings or oxygen contents can give very different values."], "caution": "Some of these results are doubtful; see the notes after them.", "substrate": {"formula": "AlN", "space_group": "P6_3mc", "lattice_lengths_A": [3.102, 3.102, 4.972], "face": "(10-10)", "cells_in_the_ending": 1, "outer_planes_before_relaxing": "AlN, AlN at 0.9 Å, AlN at 2.7 Å", "on_the_relaxed_bare_face": "each element's outermost atom lies at a depth of 0.0 Å for N and 0.2 Å for Al", "hse06_gap_eV": 5.64, "r2scan_rvv10_gap_without_spin_orbit_coupling_eV": 4.88, "spin_orbit_coupling_included": false, "bare_ionisation_energy_eV": 6.85, "bare_electron_affinity_eV": 1.21}, "film": {"formula": "Cu3AsS4", "space_group": "Pmn2_1", "lattice_lengths_A": [7.335, 6.383, 6.107], "face": "(110)", "cells_in_the_ending": 1, "outer_planes_before_relaxing": "CuS, CuS at 0.4 Å, CuS at 1.2 Å, AsS at 1.6 Å", "on_the_relaxed_bare_face": "each element's outermost atom lies at a depth of 0.0 Å for S, 0.7 Å for Cu and 1.6 Å for As", "note": "The lattice lengths are the unstrained crystal's, and the bare levels the strained film's.", "hse06_gap_eV": 0.97, "r2scan_rvv10_gap_without_spin_orbit_coupling_eV": 0.2, "spin_orbit_coupling_included": true, "bare_ionisation_energy_eV": 5.51, "bare_electron_affinity_eV": 4.54}, "fit": "1 cell of Cu₃AsS₄(110) on 4 of AlN(10-10), with [001] along [1-210], in 61.7 Å² and 192 atoms; the film is strained by +2.3% and +1.6% in the plane and −1.7% along its normal", "values": {"valence_offset_eV": 1.72, "conduction_offset_eV": -2.95, "work_of_separation_J_per_m2": 0.92, "shortest_distance_across_A": 1.95, "interface_dipole_eV": 0.38, "alignment": "straddling (type I), with the lower conduction edge in Cu₃AsS₄ and the higher valence edge in Cu₃AsS₄"}, "standard_errors": {}, "definitions": {"valence_offset_eV": "The film's valence edge less the substrate's.", "conduction_offset_eV": "The film's conduction edge less the substrate's.", "work_of_separation_J_per_m2": "The energy to part the interface into two relaxed slabs, with the film still strained.", "shortest_distance_across_A": "The shortest distance between an atom of the substrate and one of the film.", "interface_dipole_eV": "How far joining raises the film's levels against the substrate's, from where a common vacuum level puts them."}, "search": ["the learned potential PET-MAD, with D3's dispersion, relaxed 32 placings, and has a work of separation of 1.04 J/m² for this one", "AlN ends, before relaxing and in one cell of its face, in AlN, AlN at 0.9 Å, AlN at 2.7 Å", "Cu₃AsS₄ ends, before relaxing and in one cell of its face, in CuS, CuS at 0.4 Å, CuS at 1.2 Å, AsS at 1.6 Å"], "other_endings": [], "bonding": "shortest distance across 1.95 Å (Cu–N, the film's atom first); contacts within 1.17 times their covalent radii and 0.7 Å of both atoms' shortest: Cu–N 3.2 per nm² at 1.95–2.08 Å, As–N 1.6 per nm² at 1.97 Å, S–Al 4.9 per nm² at 2.33–2.37 Å, Cu–Al 1.6 per nm² at 2.77 Å", "structure": {"cell_A": [[6.203, 0.0, 0.0], [0.0, 9.944, 0.0], [0.0, 0.0, 56.0]], "symbols": "Al N Al N Al N Al N Al N Al N Al N Al N Al N Al N Al N Al N Al N Al N Al N Al N Al N Al N Al N Al N Al N Al N Al N Al N Al N Al N Al N Al N Al N Al N Al N Al N Al N Al N Al N Al N Al N Al N Al N Al N Al N Al N Al N Al N Al N Al N Al N Al N Al N Al N Al N Al N Al N Al N Al N Al N Cu S S Cu Cu S As S S As S Cu Cu S S Cu Cu S S Cu Cu S As S S As S Cu Cu S S Cu Cu S S Cu Cu S As S S As S Cu Cu S S Cu Cu S S Cu Cu S As S S As S Cu Cu S S Cu Cu S S Cu Cu S As S S As S Cu Cu S S Cu", "substrate_atoms": 112, "positions_from_the_learned_potential_A": [[3.1, 4.84, 7.63], [3.1, 3.09, 7.43], [1.55, 2.5, 8.2], [1.55, 0.6, 8.26], [1.55, 4.95, 10.11], [1.55, 3.06, 10.07], [6.2, 2.49, 10.96], [6.2, 0.59, 10.96], [3.1, 4.96, 12.75], [3.1, 3.07, 12.75], [1.55, 2.48, 13.65], [1.55, 0.58, 13.65], [1.55, 4.96, 15.44], [1.55, 3.07, 15.44], [0.0, 2.48, 16.34], [0.0, 0.58, 16.34], [3.1, 4.96, 18.13], [3.1, 3.07, 18.13], [1.55, 2.48, 19.02], [1.55, 0.58, 19.02], [1.54, 4.97, 20.82], [1.55, 3.08, 20.81], [0.01, 2.47, 21.7], [0.02, 0.58, 21.71], [3.09, 4.96, 23.51], [3.14, 3.08, 23.44], [1.6, 2.47, 24.3], [1.57, 0.61, 24.34], [3.1, 9.81, 7.63], [3.1, 8.06, 7.43], [1.55, 7.48, 8.2], [1.55, 5.58, 8.26], [1.55, 9.92, 10.11], [1.55, 8.04, 10.07], [6.2, 7.46, 10.96], [6.2, 5.56, 10.96], [3.1, 9.94, 12.75], [3.1, 8.04, 12.75], [1.55, 7.45, 13.65], [1.55, 5.55, 13.65], [1.55, 9.94, 15.44], [1.55, 8.04, 15.44], [0.0, 7.45, 16.34], [0.0, 5.55, 16.34], [3.1, 9.94, 18.13], [3.1, 8.04, 18.13], [1.55, 7.45, 19.02], [1.55, 5.55, 19.02], [1.55, 9.94, 20.8], [1.54, 8.04, 20.81], [0.0, 7.45, 21.71], [6.2, 5.56, 21.74], [3.12, 0.01, 23.47], [3.1, 8.05, 23.44], [1.58, 7.54, 24.34], [1.5, 5.66, 24.45], [6.2, 4.84, 7.63], [6.2, 3.09, 7.43], [4.65, 2.5, 8.2], [4.65, 0.6, 8.26], [4.65, 4.95, 10.11], [4.65, 3.06, 10.07], [3.1, 2.49, 10.96], [3.1, 0.59, 10.96], [6.2, 4.96, 12.75], [6.2, 3.07, 12.75], [4.65, 2.48, 13.65], [4.65, 0.58, 13.65], [4.65, 4.96, 15.44], [4.65, 3.07, 15.44], [3.1, 2.48, 16.34], [3.1, 0.58, 16.34], [6.2, 4.96, 18.13], [6.2, 3.07, 18.13], [4.65, 2.48, 19.02], [4.65, 0.58, 19.02], [4.65, 4.97, 20.82], [4.67, 3.07, 20.81], [3.11, 2.47, 21.66], [3.09, 0.58, 21.66], [6.15, 4.98, 23.55], [0.02, 3.1, 23.52], [4.67, 2.33, 24.3], [4.63, 0.54, 24.28], [6.2, 9.81, 7.63], [6.2, 8.06, 7.43], [4.65, 7.48, 8.2], [4.65, 5.58, 8.26], [4.65, 9.92, 10.11], [4.65, 8.04, 10.07], [3.1, 7.46, 10.96], [3.1, 5.56, 10.96], [6.2, 9.94, 12.75], [6.2, 8.04, 12.75], [4.65, 7.45, 13.65], [4.65, 5.55, 13.65], [4.65, 9.94, 15.44], [4.65, 8.04, 15.44], [3.1, 7.45, 16.34], [3.1, 5.55, 16.34], [6.2, 9.94, 18.13], [6.2, 8.04, 18.13], [4.65, 7.45, 19.02], [4.65, 5.55, 19.02], [4.66, 0.0, 20.82], [4.66, 8.04, 20.82], [3.1, 7.44, 21.66], [3.08, 5.56, 21.72], [6.19, 0.02, 23.55], [0.0, 8.05, 23.55], [4.62, 7.41, 24.27], [4.59, 5.58, 24.38], [1.32, 0.13, 47.92], [5.42, 9.75, 48.57], [2.34, 2.09, 48.17], [4.43, 1.58, 47.63], [1.3, 6.41, 46.78], [5.42, 6.35, 47.45], [4.67, 8.38, 47.02], [2.38, 8.3, 47.13], [5.51, 2.88, 46.24], [1.57, 2.76, 46.22], [2.43, 4.82, 45.8], [4.7, 4.97, 45.81], [1.51, 9.14, 45.16], [5.41, 9.14, 45.02], [2.34, 1.31, 44.68], [4.64, 1.35, 44.72], [1.54, 5.61, 43.81], [5.46, 5.62, 43.78], [2.32, 7.75, 43.5], [4.6, 7.71, 43.44], [1.51, 2.07, 42.69], [5.44, 2.08, 42.65], [4.66, 4.17, 42.28], [2.4, 4.13, 42.27], [5.5, 8.5, 41.51], [1.56, 8.46, 41.5], [2.34, 0.61, 41.13], [4.62, 0.63, 41.09], [1.5, 4.92, 40.33], [5.42, 4.88, 40.28], [2.35, 7.02, 39.97], [4.64, 7.03, 39.96], [1.54, 1.31, 39.08], [5.45, 1.33, 39.07], [2.32, 3.46, 38.77], [4.6, 3.43, 38.7], [1.51, 7.73, 37.96], [5.44, 7.74, 37.91], [4.66, 9.83, 37.54], [2.4, 9.79, 37.53], [5.5, 4.22, 36.77], [1.56, 4.17, 36.77], [2.34, 6.27, 36.4], [4.62, 6.28, 36.35], [1.5, 0.64, 35.6], [5.42, 0.6, 35.54], [2.35, 2.74, 35.24], [4.64, 2.74, 35.23], [1.54, 6.97, 34.35], [5.45, 6.99, 34.34], [2.32, 9.12, 34.03], [4.6, 9.09, 33.97], [1.51, 3.44, 33.23], [5.44, 3.45, 33.18], [4.66, 5.55, 32.81], [2.4, 5.5, 32.8], [5.5, 9.88, 32.04], [1.56, 9.83, 32.04], [2.34, 1.99, 31.67], [4.62, 2.0, 31.62], [1.54, 6.21, 30.81], [5.45, 6.27, 30.82], [2.35, 8.32, 30.51], [4.65, 8.41, 30.47], [1.57, 2.86, 29.66], [5.46, 2.81, 29.7], [2.32, 4.91, 29.21], [4.54, 4.91, 29.2], [1.47, 9.0, 28.54], [5.43, 9.22, 28.41], [4.64, 1.4, 28.18], [2.42, 1.12, 28.33], [5.52, 5.9, 27.37], [1.62, 5.5, 26.4], [2.26, 8.14, 26.51], [4.37, 7.76, 27.05], [2.01, 0.53, 26.21], [5.5, 2.55, 26.5], [2.24, 3.37, 26.34], [4.3, 4.51, 26.1]], "relaxed_positions_A": [[3.1, 4.84, 7.63], [3.1, 3.09, 7.43], [1.55, 2.5, 8.2], [1.55, 0.6, 8.26], [1.55, 4.95, 10.11], [1.55, 3.06, 10.07], [6.2, 2.49, 10.96], [6.2, 0.59, 10.96], [3.1, 4.96, 12.75], [3.1, 3.07, 12.75], [1.55, 2.48, 13.65], [1.55, 0.58, 13.65], [1.55, 4.96, 15.44], [1.55, 3.07, 15.44], [0.0, 2.48, 16.34], [0.0, 0.58, 16.34], [3.1, 4.96, 18.13], [3.1, 3.07, 18.13], [1.55, 2.48, 19.02], [1.55, 0.58, 19.02], [1.54, 4.96, 20.82], [1.55, 3.07, 20.81], [0.01, 2.47, 21.71], [0.02, 0.57, 21.71], [3.09, 4.96, 23.52], [3.15, 3.08, 23.45], [1.61, 2.46, 24.3], [1.57, 0.61, 24.35], [3.1, 9.81, 7.63], [3.1, 8.06, 7.43], [1.55, 7.48, 8.2], [1.55, 5.58, 8.26], [1.55, 9.92, 10.11], [1.55, 8.04, 10.07], [6.2, 7.46, 10.96], [6.2, 5.56, 10.96], [3.1, 9.94, 12.75], [3.1, 8.04, 12.75], [1.55, 7.45, 13.65], [1.55, 5.55, 13.65], [1.55, 9.94, 15.44], [1.55, 8.04, 15.44], [0.0, 7.45, 16.34], [0.0, 5.55, 16.34], [3.1, 9.94, 18.13], [3.1, 8.04, 18.13], [1.55, 7.45, 19.02], [1.55, 5.55, 19.02], [1.55, 9.94, 20.81], [1.54, 8.04, 20.82], [0.0, 7.45, 21.72], [6.2, 5.56, 21.75], [3.12, 0.0, 23.49], [3.1, 8.05, 23.45], [1.58, 7.53, 24.35], [1.51, 5.65, 24.46], [6.2, 4.84, 7.63], [6.2, 3.09, 7.43], [4.65, 2.5, 8.2], [4.65, 0.6, 8.26], [4.65, 4.95, 10.11], [4.65, 3.06, 10.07], [3.1, 2.49, 10.96], [3.1, 0.59, 10.96], [6.2, 4.96, 12.75], [6.2, 3.07, 12.75], [4.65, 2.48, 13.65], [4.65, 0.58, 13.65], [4.65, 4.96, 15.44], [4.65, 3.07, 15.44], [3.1, 2.48, 16.34], [3.1, 0.58, 16.34], [6.2, 4.96, 18.13], [6.2, 3.07, 18.13], [4.65, 2.48, 19.02], [4.65, 0.58, 19.02], [4.65, 4.97, 20.83], [4.67, 3.07, 20.81], [3.12, 2.47, 21.67], [3.09, 0.58, 21.67], [6.15, 4.98, 23.57], [0.03, 3.09, 23.52], [4.68, 2.33, 24.31], [4.63, 0.54, 24.29], [6.2, 9.81, 7.63], [6.2, 8.06, 7.43], [4.65, 7.48, 8.2], [4.65, 5.58, 8.26], [4.65, 9.92, 10.11], [4.65, 8.04, 10.07], [3.1, 7.46, 10.96], [3.1, 5.56, 10.96], [6.2, 9.94, 12.75], [6.2, 8.04, 12.75], [4.65, 7.45, 13.65], [4.65, 5.55, 13.65], [4.65, 9.94, 15.44], [4.65, 8.04, 15.44], [3.1, 7.45, 16.34], [3.1, 5.55, 16.34], [6.2, 9.94, 18.13], [6.2, 8.04, 18.13], [4.65, 7.45, 19.02], [4.65, 5.55, 19.02], [4.66, -0.0, 20.82], [4.66, 8.03, 20.82], [3.1, 7.44, 21.68], [3.08, 5.55, 21.72], [6.19, 0.01, 23.56], [-0.0, 8.05, 23.56], [4.62, 7.41, 24.32], [4.6, 5.57, 24.38], [1.3, 0.13, 47.95], [5.4, 9.76, 48.6], [2.32, 2.1, 48.21], [4.41, 1.58, 47.66], [1.28, 6.41, 46.81], [5.39, 6.35, 47.49], [4.64, 8.38, 47.05], [2.36, 8.3, 47.16], [5.49, 2.89, 46.27], [1.55, 2.76, 46.25], [2.41, 4.82, 45.83], [4.68, 4.97, 45.84], [1.49, 9.15, 45.19], [5.39, 9.14, 45.05], [2.31, 1.31, 44.71], [4.62, 1.35, 44.75], [1.52, 5.61, 43.84], [5.44, 5.63, 43.82], [2.3, 7.75, 43.53], [4.58, 7.72, 43.47], [1.49, 2.07, 42.73], [5.42, 2.08, 42.68], [4.64, 4.18, 42.31], [2.38, 4.13, 42.3], [5.47, 8.51, 41.54], [1.53, 8.46, 41.53], [2.31, 0.61, 41.17], [4.59, 0.63, 41.12], [1.48, 4.92, 40.36], [5.4, 4.88, 40.31], [2.33, 7.02, 40.0], [4.62, 7.03, 39.99], [1.52, 1.31, 39.11], [5.43, 1.33, 39.1], [2.3, 3.46, 38.8], [4.58, 3.43, 38.74], [1.49, 7.73, 37.99], [5.42, 7.74, 37.95], [4.64, 9.83, 37.57], [2.38, 9.79, 37.56], [5.47, 4.22, 36.8], [1.53, 4.18, 36.8], [2.31, 6.27, 36.43], [4.59, 6.29, 36.38], [1.48, 0.64, 35.63], [5.4, 0.6, 35.58], [2.33, 2.74, 35.27], [4.62, 2.74, 35.26], [1.52, 6.97, 34.38], [5.43, 6.99, 34.37], [2.3, 9.12, 34.07], [4.58, 9.09, 34.0], [1.49, 3.44, 33.26], [5.42, 3.45, 33.21], [4.64, 5.55, 32.84], [2.38, 5.5, 32.83], [5.47, 9.88, 32.07], [1.53, 9.83, 32.07], [2.31, 1.99, 31.7], [4.59, 2.0, 31.65], [1.49, 6.2, 30.84], [5.42, 6.28, 30.83], [2.32, 8.32, 30.55], [4.62, 8.42, 30.5], [1.54, 2.85, 29.7], [5.43, 2.83, 29.73], [2.29, 4.9, 29.24], [4.51, 4.97, 29.16], [1.48, 8.99, 28.55], [5.44, 9.24, 28.46], [4.64, 1.43, 28.2], [2.42, 1.13, 28.37], [5.56, 5.96, 27.38], [1.68, 5.47, 26.42], [2.28, 8.13, 26.54], [4.39, 7.82, 27.05], [1.98, 0.5, 26.25], [5.5, 2.59, 26.51], [2.24, 3.35, 26.35], [4.27, 4.55, 26.17]], "largest_force_eV_per_A": 0.041}, "notes_on_the_results": {"warnings": ["The joined cell has next to no gap in r²SCAN, so the offsets depend on how the states there are filled.", "The joined cell has rearranged, moving an atom of Cu in Cu₃AsS₄ by 1.6 Å, and another search could end elsewhere."]}, "run_times": ["structure search with the learned potential PET-MAD and D3 (192 atoms): 347 s on 16 vCPUs (Intel Xeon).", "r²SCAN+rVV10 potentials and edges of a bulk crystal in our DFT code, 2 runs (4 to 16 atoms): 4 to 9 s each on 16 vCPUs (AMD EPYC).", "HSE06 band edges of a bulk crystal in our DFT code, 2 runs (4 to 16 atoms): 8 to 26 s each on 16 vCPUs (Intel Xeon).", "r²SCAN+rVV10 relaxation of a slab in our DFT code, 3 runs (80 to 192 atoms): 39 to 657 s each on 16 vCPUs (AMD EPYC).", "r²SCAN+rVV10 single point of a slab in our DFT code, 3 runs (80 to 192 atoms): 36 to 228 s each on 16 vCPUs (AMD EPYC, Intel Xeon)."]}